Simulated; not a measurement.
{"material": "Fm-3m AgBr(100) on Pnnm In₄Se₃(010)", "family": "junctions of semiconductors and insulators", "design": {"substrate": "In4Se3", "film": "AgBr", "fit": 1}, "method": "One abrupt interface between two stoichiometric slabs in vacuum, at 0 K, with the film strained to the substrate. Indices are on the axes of each space group's standard setting. Each crystal was relaxed beforehand in r²SCAN+rVV10 in VASP. The learned potential PET-MAD ranked its faces and endings, and with D3 chose the arrangement, and but for magnetic metals and some other magnets set the film's thinning and inner displacements and each slab's far face, which DFT holds as they are. r²SCAN+rVV10 in our DFT code (PAW, 480 eV, dipole correction) relaxed up to 6 Å on each side of the interface, and the same atoms of each slab alone, for up to three pairs of endings. The values are those of the pair with the highest work of separation less the cost of its two cuts, which is the potential's less what the bare slabs gain in DFT. Band edges are those of the unstrained bulk crystals in HSE06, plus any spin–orbit shift from r²SCAN in VASP, lined up by the atoms' potentials in each slab's middle, and followed to the interface along any field there.", "check_against_measurements": {"summary": "The valence offsets were compared with published measurements on 103 pairs, whatever face was measured, and the conduction offsets on 40, many of them derived from measured gaps. They were 0.91 and 0.93 eV off (root mean square). Half of the valence offsets were within 0.38 eV, but 19 missed by over 1 eV, and the worst by 3.9 eV. Sorted afterwards, those with a face that is said to be made neutral by a partly filled plane, or with a warning of a field, did no better than predicting no change, and those with a gap of over 6 eV were about 1.2 eV off. The work and the dipole are unchecked. About a fifth of the library was added after this comparison: most of its magnets, ordered alloys and semimetals, every crystal of over 24 atoms, and those with Pr, Nd or a noble gas.", "properties": {"valence offset": {"bar": "missed, with a mean error in a change of 0.92 eV, against a bar of 0.35 and 1.76 for predicting no change", "least_change_taken_as_resolved": "0.95 eV"}, "conduction offset": {"bar": "missed, with a mean error in a change of 0.70 eV, against a bar of 0.35 and 1.42 for predicting no change", "least_change_taken_as_resolved": "0.95 eV"}}}, "known_limit": "Our DFT code often warns that a k-mesh, which is shifted off Γ, lacks the crystal's symmetry. For 107 bulk crystals with that warning, the HSE06 gaps were within 0.1 eV of VASP's. Its effect on the slabs is untested.", "warnings": ["Only those faces of In₄Se₃ that have small cells were tried, so it may have one of lower energy.", "Nothing tests how far the two crystals would react in time, or whether this interface could be grown. Other faces, endings or oxygen contents can give very different values."], "substrate": {"formula": "In4Se3", "space_group": "Pnnm", "lattice_lengths_A": [12.372, 15.444, 4.085], "face": "(010)", "cells_in_the_ending": 1, "outer_planes_before_relaxing": "InSe, In at 1.7 Å, Se at 2.6 Å", "on_the_relaxed_bare_face": "each element's outermost atom lies at a depth of 0.0 Å for Se and 0.4 Å for In", "hse06_gap_eV": 0.62, "r2scan_rvv10_gap_without_spin_orbit_coupling_eV": 0.45, "spin_orbit_coupling_included": true, "bare_ionisation_energy_eV": 4.86, "bare_electron_affinity_eV": 4.24}, "film": {"formula": "AgBr", "space_group": "Fm-3m", "lattice_lengths_A": [5.74, 5.74, 5.74], "face": "(100)", "cells_in_the_ending": 1, "outer_planes_before_relaxing": "AgBr, AgBr at 2.9 Å", "on_the_relaxed_bare_face": "each element's outermost atom lies at a depth of 0.0 Å for Br and 0.5 Å for Ag", "note": "The lattice lengths are the unstrained crystal's, and the bare levels the strained film's.", "hse06_gap_eV": 1.94, "r2scan_rvv10_gap_without_spin_orbit_coupling_eV": 1.24, "spin_orbit_coupling_included": true, "bare_ionisation_energy_eV": 6.22, "bare_electron_affinity_eV": 4.27}, "fit": "3 cells of AgBr(100) on 1 of In₄Se₃(010), with [011] along [001], in 50.5 Å² and 90 atoms; the film is strained by +1.6% and +0.7% in the plane and −0.9% along its normal", "values": {"valence_offset_eV": -0.92, "conduction_offset_eV": 0.41, "work_of_separation_J_per_m2": 0.39, "shortest_distance_across_A": 2.63, "interface_dipole_eV": 0.44, "alignment": "straddling (type I), with the lower conduction edge in In₄Se₃ and the higher valence edge in In₄Se₃"}, "standard_errors": {}, "definitions": {"valence_offset_eV": "The film's valence edge less the substrate's.", "conduction_offset_eV": "The film's conduction edge less the substrate's.", "work_of_separation_J_per_m2": "The energy to part the interface into two relaxed slabs, with the film still strained.", "shortest_distance_across_A": "The shortest distance between an atom of the substrate and one of the film.", "interface_dipole_eV": "How far joining raises the film's levels against the substrate's, from where a common vacuum level puts them."}, "search": ["the learned potential PET-MAD, with D3's dispersion, relaxed 32 placings, and has a work of separation of 0.37 J/m² for this one", "In₄Se₃ ends, before relaxing and in one cell of its face, in InSe, In at 1.7 Å, Se at 2.6 Å", "AgBr ends, before relaxing and in one cell of its face, in AgBr, AgBr at 2.9 Å"], "other_endings": [], "bonding": "shortest distance across 2.63 Å (Ag–Se, the film's atom first); contacts within 1.17 times their covalent radii and 0.7 Å of both atoms' shortest: Ag–Se 2.0 per nm² at 2.63 Å, Ag–In 2.0 per nm² at 2.82 Å", "structure": {"cell_A": [[4.085, 0.0, 0.0], [0.0, 12.372, 0.0], [0.0, 0.0, 61.44]], "symbols": "In Se In Se In In Se Se In In Se In Se In In Se In Se In In Se Se In In Se In Se In In Se In Se In In Se Se In In Se In Se In Ag Br Ag Br Ag Br Ag Br Ag Br Ag Br Ag Br Ag Br Ag Br Ag Br Ag Br Ag Br Ag Br Ag Br Ag Br Ag Br Ag Br Ag Br Ag Br Ag Br Ag Br Ag Br Ag Br Ag Br", "substrate_atoms": 42, "positions_from_the_learned_potential_A": [[4.08, 11.02, 7.2], [4.08, 8.15, 6.84], [2.04, 7.89, 8.46], [2.04, 10.44, 9.51], [2.05, 6.51, 10.88], [4.08, 10.43, 11.34], [2.05, 1.74, 11.36], [0.01, 7.88, 12.12], [2.04, 4.15, 12.41], [0.01, 0.52, 12.66], [0.0, 4.32, 14.16], [2.04, 7.49, 14.52], [2.04, 10.44, 14.53], [0.0, 1.78, 15.13], [0.0, 10.59, 16.2], [2.04, 1.93, 16.8], [2.04, 4.88, 16.81], [0.0, 8.05, 17.16], [0.0, 12.06, 18.55], [2.04, 8.18, 18.92], [0.0, 4.46, 19.19], [2.04, 10.65, 19.86], [0.0, 1.99, 20.13], [2.04, 5.87, 20.5], [2.04, 1.87, 21.89], [0.0, 11.07, 22.24], [0.0, 8.11, 22.25], [2.04, 4.41, 22.85], [2.04, 7.97, 23.92], [0.0, 4.26, 24.52], [0.0, 1.3, 24.53], [2.04, 10.51, 24.88], [2.04, 6.71, 26.4], [4.08, 10.33, 26.63], [2.04, 1.74, 26.92], [4.08, 7.95, 27.7], [2.03, 4.29, 27.8], [0.01, 0.34, 28.11], [4.07, 4.29, 29.64], [4.08, 1.69, 30.51], [2.04, 1.97, 32.12], [2.04, 4.83, 31.95], [4.03, 8.01, 54.34], [1.99, 10.07, 54.6], [2.0, 10.07, 51.77], [4.04, 8.01, 51.58], [4.03, 7.99, 48.79], [1.99, 10.06, 48.79], [1.99, 10.06, 45.94], [4.03, 7.99, 45.94], [4.03, 7.99, 43.1], [1.99, 10.06, 43.1], [1.99, 10.06, 40.25], [4.03, 7.99, 40.25], [4.04, 8.05, 37.27], [1.99, 10.07, 37.48], [1.96, 9.88, 34.69], [3.96, 7.92, 34.38], [4.03, 3.88, 54.34], [1.99, 5.95, 54.6], [2.0, 5.94, 51.77], [4.04, 3.88, 51.58], [4.03, 3.87, 48.79], [1.99, 5.93, 48.79], [1.99, 5.93, 45.94], [4.03, 3.87, 45.94], [4.03, 3.87, 43.1], [1.99, 5.93, 43.1], [1.99, 5.93, 40.25], [4.03, 3.87, 40.25], [4.04, 3.94, 37.45], [1.99, 6.01, 37.39], [1.96, 5.92, 34.53], [4.06, 3.86, 34.68], [4.03, 12.13, 54.34], [1.99, 1.82, 54.6], [2.0, 1.82, 51.77], [4.04, 12.13, 51.58], [4.03, 12.12, 48.79], [1.99, 1.81, 48.79], [1.99, 1.81, 45.94], [4.03, 12.12, 45.94], [4.03, 12.12, 43.1], [1.99, 1.81, 43.1], [1.99, 1.81, 40.25], [4.03, 12.12, 40.25], [4.04, 12.13, 37.29], [2.0, 1.8, 37.42], [1.97, 1.49, 34.71], [4.05, 11.82, 34.45]], "relaxed_positions_A": [[4.08, 11.02, 7.2], [4.08, 8.15, 6.84], [2.04, 7.89, 8.46], [2.04, 10.44, 9.51], [2.05, 6.51, 10.88], [4.08, 10.43, 11.34], [2.05, 1.74, 11.36], [0.01, 7.88, 12.12], [2.04, 4.15, 12.41], [0.01, 0.52, 12.66], [0.0, 4.32, 14.16], [2.04, 7.49, 14.52], [2.04, 10.44, 14.53], [0.0, 1.78, 15.13], [0.0, 10.59, 16.2], [2.04, 1.93, 16.8], [2.04, 4.88, 16.81], [0.0, 8.05, 17.16], [0.0, 12.06, 18.55], [2.04, 8.18, 18.92], [0.0, 4.46, 19.19], [2.04, 10.65, 19.86], [0.0, 1.99, 20.13], [2.04, 5.87, 20.5], [2.04, 1.87, 21.89], [0.0, 11.07, 22.24], [0.0, 8.11, 22.25], [2.04, 4.41, 22.85], [2.04, 7.97, 23.92], [0.0, 4.26, 24.52], [0.0, 1.3, 24.53], [2.04, 10.51, 24.88], [2.04, 6.72, 26.41], [4.08, 10.33, 26.62], [2.04, 1.76, 26.93], [4.08, 7.96, 27.72], [2.04, 4.3, 27.8], [-0.0, 0.34, 28.1], [4.08, 4.29, 29.61], [4.08, 1.71, 30.5], [2.04, 1.99, 32.11], [2.04, 4.86, 31.99], [4.04, 8.01, 54.33], [1.99, 10.07, 54.59], [2.0, 10.07, 51.76], [4.04, 8.01, 51.57], [4.04, 8.0, 48.78], [1.99, 10.06, 48.78], [1.99, 10.06, 45.93], [4.04, 8.0, 45.93], [4.04, 8.0, 43.08], [1.99, 10.06, 43.08], [1.99, 10.06, 40.24], [4.04, 8.0, 40.24], [4.04, 8.02, 37.31], [1.99, 10.04, 37.46], [1.97, 9.9, 34.65], [3.98, 7.94, 34.39], [4.04, 3.89, 54.33], [1.99, 5.95, 54.59], [2.0, 5.95, 51.76], [4.04, 3.88, 51.57], [4.04, 3.87, 48.78], [1.99, 5.93, 48.78], [1.99, 5.93, 45.93], [4.04, 3.87, 45.93], [4.04, 3.87, 43.08], [1.99, 5.93, 43.08], [1.99, 5.93, 40.24], [4.04, 3.87, 40.24], [4.04, 3.9, 37.43], [1.99, 5.99, 37.41], [1.97, 5.94, 34.59], [4.06, 3.89, 34.65], [4.04, 12.14, 54.33], [1.99, 1.83, 54.59], [2.0, 1.82, 51.76], [4.04, 12.13, 51.57], [4.04, 12.12, 48.78], [1.99, 1.81, 48.78], [1.99, 1.81, 45.93], [4.04, 12.12, 45.93], [4.04, 12.12, 43.08], [1.99, 1.81, 43.08], [1.99, 1.81, 40.24], [4.04, 12.12, 40.24], [4.04, 12.1, 37.34], [2.0, 1.79, 37.39], [1.97, 1.52, 34.7], [4.04, 11.83, 34.5]], "largest_force_eV_per_A": 0.029}, "run_times": ["structure search with the learned potential PET-MAD and D3 (90 atoms): 131 s on 16 vCPUs (AMD EPYC).", "r²SCAN+rVV10 potentials and edges of a bulk crystal in our DFT code, 2 runs (2 to 28 atoms): 5 to 11 s each on 16 vCPUs (AMD EPYC).", "HSE06 band edges of a bulk crystal in our DFT code (28 atoms): 13 s on 60 vCPUs (AMD EPYC).", "HSE06 band edges of a bulk crystal in our DFT code (2 atoms): 5 s on 16 vCPUs (AMD EPYC).", "r²SCAN+rVV10 relaxation of a slab in our DFT code, 3 runs (42 to 90 atoms): 50 to 240 s each on 16 vCPUs (AMD EPYC).", "r²SCAN+rVV10 single point of a slab in our DFT code, 3 runs (42 to 90 atoms): 30 to 185 s each on 16 vCPUs (AMD EPYC)."]}